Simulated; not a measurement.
{"formula": "CaGa2As2", "space_group": "P6_3/mmc", "property": "lattice thermal conductivity", "of": {"temperature_K": 600}, "method": {"name": "the phonons' Boltzmann equation with three-phonon, four-phonon and isotope scattering, and wave-like tunnelling between branches, on forces from r²SCAN", "program": "The DFT code, phono3py 4.13 and FourPhonon 1.3, with our own scripts for the force constants", "known_error": "In our test of r²SCAN near 300 K on 44 crystals that are bonded in three dimensions, it lay typically 13% above single crystals' measured values and 50% above polycrystals', and one in ten was off by a factor of 2."}, "notes": ["The crystal is taken as perfectly ordered, and any mixing of its elements on one kind of site, as in a solid solution, would usually lower the conductivity, and greatly if their masses differ widely.", "The conductivity is a mean over directions, for the perfect lattice as it is at 0 K, whether or not that survives to this temperature.", "The force constants were fitted to the forces in 68 randomly displaced supercells, without the long-range forces of Born charges, for which the crystal's gap in r²SCAN is too narrow.", "The strongest bonds set the cubic forces' share, which says little of a loosely held atom.", "The carriers' medians are weighted by the heat that each mode carries, and that of the free path needn't be the product of the other two. These medians follow whichever modes still carry the heat, so more scattering can raise them.", "Branches are counted from the lowest at each wavevector.", "The phonons' mesh has 867 wavevectors, and a listed mode's share of the heat is that of all its equivalent wavevectors together. The modes nearest Γ also stand for the longer waves that the mesh misses, so their shares, and those of the lowest frequencies, depend on the mesh.", "Tunnelling between branches is in the conductivity, and is left out of the shares of the heat and of the medians.", "Wavevectors q are in the reciprocal axes of the conventional cell."], "caution": "Some of these results are doubtful; see the notes after them.", "values": {"conductivity_W_per_m_K": 3.5, "conductivity_by_axis_W_per_m_K": {"a": 3.8, "b": 3.8, "c": 2.9}, "isotopically_pure_conductivity_W_per_m_K": 3.5, "conductivity_in_100_nm_grains_W_per_m_K": 2.7, "conductivity_by_axis_within_one_100_nm_grain_W_per_m_K": {"a": 3.0, "b": 3.0, "c": 2.1}, "frequency_below_which_heat_is_carried_in_100_nm_grains_cm-1": {"50%": 76, "90%": 158}, "percent_of_heat_by_the_lowest_three_branches_in_100_nm_grains": 42, "lattice_thermal_diffusivity_mm2_per_s": 2.0, "isochoric_heat_capacity_MJ_per_m3_K": 1.78, "heat_carriers": {"median_free_path_nm": 16, "median_speed_km_per_s": 2.4, "median_lifetime_ps": 6.6, "percent_of_heat_capacity_that_carries_half_the_heat": 2.5}, "frequency_below_which_heat_is_carried_cm-1": {"50%": 67, "90%": 142}, "percent_of_heat_by_frequency_cm-1": {"0 to 20": 5, "20 to 40": 21, "40 to 60": 19, "60 to 80": 18, "80 to 100": 16, "100 to 120": 8, "120 to 140": 3, "140 to 160": 3, "160 to 180": 3, "over 180": 4}, "percent_of_heat_by_branch": {"1": 14, "2": 18, "3": 20, "4": 6, "5": 9, "6": 4, "7 to 30": 30}, "modes_that_carry_the_most_heat": [{"branch": 3, "at": "q = (1/17, 0, 0)", "equivalent_wavevectors": 6, "frequency_cm-1": 29, "speed_km_per_s": 5.1, "lifetime_ps": 34, "percent_of_heat": 5.4}, {"branch": 2, "at": "q = (1/17, 0, 1/3)", "equivalent_wavevectors": 12, "frequency_cm-1": 27, "speed_km_per_s": 2.9, "lifetime_ps": 48, "percent_of_heat": 5.2}, {"branch": 2, "at": "q = (1/17, 0, 0)", "equivalent_wavevectors": 6, "frequency_cm-1": 17, "speed_km_per_s": 2.9, "lifetime_ps": 56, "percent_of_heat": 3.0}, {"branch": 3, "at": "q = (0, 0, 1/3)", "equivalent_wavevectors": 2, "frequency_cm-1": 34, "speed_km_per_s": 4.9, "lifetime_ps": 36, "percent_of_heat": 2.6}, {"branch": 5, "at": "q = (1/17, 0, 1/3)", "equivalent_wavevectors": 12, "frequency_cm-1": 43, "speed_km_per_s": 4.1, "lifetime_ps": 10, "percent_of_heat": 2.3}, {"branch": 3, "at": "q = (1/17, 1/17, 0)", "equivalent_wavevectors": 6, "frequency_cm-1": 49, "speed_km_per_s": 4.5, "lifetime_ps": 19, "percent_of_heat": 1.9}, {"branch": 1, "at": "q = (1/17, 1/17, 1/3)", "equivalent_wavevectors": 12, "frequency_cm-1": 34, "speed_km_per_s": 2.5, "lifetime_ps": 29, "percent_of_heat": 1.7}, {"branch": 1, "at": "q = (1/17, 0, 1/3)", "equivalent_wavevectors": 12, "frequency_cm-1": 26, "speed_km_per_s": 2.9, "lifetime_ps": 16, "percent_of_heat": 1.7}], "heat_capacity_weighted_anharmonic_linewidth_percent_of_frequency": 2.2, "cubic_forces_at_classical_thermal_displacements_percent_of_harmonic": 26, "four_phonon_percent_of_heat_carrying_phonons_scattering": 12, "tunnelling_percent_of_conductivity": 7}, "structure": {"cell": {"a": 3.975, "c": 16.729}, "sites": [["Ca", "2a", 0, 0, 0], ["Ga", "4f", "1/3", "2/3", 0.1769], ["As", "4f", "1/3", "2/3", 0.6153]], "relaxed_in": "r²SCAN", "starting_structure": "a guess, made by putting other elements into another crystal's structure, and relaxing or resizing it with learned potentials"}, "ground_state": {"method": "r²SCAN", "program": "dft", "energy_above_hull_meV_per_atom": 0, "magnetic_order": "none"}, "notes_on_the_results": {"notes": ["The conductivity would be 15% higher without four-phonon scattering, and 1% lower in the relaxation-time approximation.", "Our own correction for the longest sound waves, which phono3py's mesh samples poorly, gives 9% of the conductivity.", "The grains' walls are taken to scatter every phonon. The conductivity in grains includes 0.24 W/(m K) of tunnelling, which was calculated again with the walls' scattering added to the modes' widths. The values by axis within one grain include tunnelling.", "Tunnelling isn't calculated again for the mean values without four-phonon scattering and with one isotope of each element, but is held at 0.24 W/(m K).", "By the fitted force constants, the lowest optical mode at Γ is 50 cm⁻¹, moving the atoms mostly perpendicular to c, with 44% of its kinetic energy on As, 41% on Ga and 15% on Ca; and the lowest mode of the waves that double the cell, at A, is 29 cm⁻¹, moving the atoms mostly perpendicular to c, with 45% of its kinetic energy on As, 43% on Ga and 12% on Ca. Under 40 cm⁻¹ the fit can be off by tens of cm⁻¹, and can hide a weak instability. A mode can be low because its atoms are heavy, so these shares needn't show which atom is held most loosely.", "A separate calculation of its harmonic spectrum, by frozen waves, found no imaginary mode at its own wavevectors.", "The remaining notes are on the crystal's structure and ground state.", "In r²SCAN, a gap as narrow as this crystal's is often half the real one, or less."]}, "run_times": {"this_property": ["Drawing of randomly displaced supercells: 1 s on 4 vCPUs (AMD EPYC).", "r²SCAN single point, 72 runs: from 10 s (30 atoms, 32 k-points) to 1.9 min (50 atoms, 28 k-points) on 16 vCPUs, summing to 44 min.", "phono3py and FourPhonon, phonon Boltzmann transport with three-phonon scattering and randomly sampled four-phonon processes, after a fit of force constants to given forces (10 atoms, 867 three-phonon q-points): 2.1 min on 16 vCPUs (AMD EPYC).", "Together these used 12 vCPU-hours."]}}